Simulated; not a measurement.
{"property": "nucleation of a metal on a surface: a small cluster, flat against heaped", "metal": "In", "atoms": 3, "substrate": "bare Si(100), with buckled dimers (p(2×2))", "series": ["In clusters on bare Si(100), with buckled dimers (p(2×2)), by the number of atoms", "Clusters of 3 atoms on bare Si(100), with buckled dimers (p(2×2)), by the metal", "Clusters of 3 In atoms, by the substrate"], "slab": "The slab was cut from the bulk crystal, with 7 atomic layers and an H-capped back. The lowest 2 layers and their H are held. Its cell has 72 atoms. The p(2×2) buckling stands in for the real face's closely related c(4×2).", "method": "Plane-wave PAW DFT, with a dipole correction, a 2×2 k-mesh shifted off Γ and 0.03 eV of Gaussian smearing, from which the energies are extrapolated to none. r²SCAN+rVV10 (cutoff 510 eV) chose the structures. PBEsol (510 eV) and rev-vdW-DF2 (510 eV) relaxed those again wherever they give a value, with no wider search. All are on r²SCAN+rVV10's lattice. In the DFT code each final energy had a search for lower electronic states with collinear spins, which doesn't try every magnetic order. There is no spin–orbit, zero-point or thermal term, and no vibrations were calculated. The free atom is in each method's lowest state, which needn't be the real atom's.", "search": "The learned potentials PET-MAD-S v1.6.0 and PET-OMat-S v1.0.0 (with D3) and a third one relaxed 370 random, grown and altered starts, and any that split or came within 4.3 Å of its periodic image was dropped. r²SCAN+rVV10 at 450 eV on a 1×1 k-mesh shifted off Γ began to relax 12 of their low structures, and went on with 4, of which 4 had the full settings. A potential also chose some of the relaxations' steps, but every structure here ends on DFT's own forces (at most 0.06 eV/Å, or 0.08 in the other relaxed methods). In rev-vdW-DF2 the lone adatom is a lower one, at another site or spin than the one that is printed, from a separate search for its diffusion in the same cell. The clusters had no such search, so that is left out of the agreement on the binding's sign.", "definitions": "A cluster is heaped if an atom sits on top of others, or stands over 1.2 Å above one and clearly further from the slab, so an upright one counts. Any other is called flat, and can be tilted, puckered or even three-dimensional. Either may be a saddle. One under which a bond of the slab has parted counts apart, as reacted. Reactions, alloying and defects weren't searched for. But for their difference, the energies are of the lower of flat and heaped, and a positive binding is a gain.", "known_errors": "This method missed our own marks against measurements. In r²SCAN+rVV10, dimers' binding on metals had a median error of 47% (0.09 eV; always guessing the measured median gives 34%), too strong in 6 of 14, with the right sign in 10 of 11 changes over 0.1 eV. Lone atoms' binding, nearly all on metals, had a median error of 26% (0.53 eV; always guessing the measured median gives 15%), too strong in 21 of 26, with the right sign in 48 of 62 changes over 0.1 eV. Whether the flat cluster of six is the lower gave the observed wetting in 50 of 59 pairs, and wrongly said 'wets' in 9 and 'does not wet' in 0, while guessing that metals alone are wetted gets 50. No nitride, silica or passivated face was among these. A search of twice the effort from another seed, on 25 random pairs of this sort, ended over 0.1 eV lower for 8 of 129 structures and as much higher for 1 (by at most 1.2 eV, or 11% of that one's binding against free atoms). It found 6 forms that the first hadn't, and missed 3. With a denser mesh (and a metal one layer thicker) or a wider sheet, the binding per atom of 12 clusters of four against free atoms moved by at most 0.09 eV (2%). Heaped less flat moved by at most 0.11 eV (10% of its mean size), but for one case whose new search missed the lowest heap, by 2.0 eV.", "doubts": ["Some of these results are doubtful; see the notes after them."], "energies_eV": {"heaped less flat, for the whole cluster (positive if flat is lower)": {"r²SCAN+rVV10": 1.62, "PBEsol": 1.65, "rev-vdW-DF2": 1.5}, "binding per atom, against lone adatoms": {"r²SCAN+rVV10": 0.34, "PBEsol": 0.21, "rev-vdW-DF2": 0.22}, "binding of the last atom, against a lone adatom": {"r²SCAN+rVV10": 0.18, "PBEsol": 0.6, "rev-vdW-DF2": 0.56}, "binding per atom, against free atoms": {"r²SCAN+rVV10": 3.1, "PBEsol": 3.09, "rev-vdW-DF2": 2.81}}, "agreement_on_the_sign": {"heaped less flat, for the whole cluster (positive if flat is lower)": "all 3 methods agree", "binding per atom, against lone adatoms": "all 2 methods agree"}, "structures_in_r²SCAN+rVV10": {"surface_cell_ang": [[10.87, 0.0], [0.0, 10.87]], "flat": {"shape": "a line", "raised_atoms": 0, "distances_between_neighbours_ang": [2.91, 3.17], "each_atom's_nearest_in_the_slab_ang": ["Si 2.65, Si 2.76, Si 2.97", "Si 2.71, Si 2.71, Si 3.03", "Si 2.73, Si 2.75"], "heights_over_the_clean_slab's_highest_atom_but_H_ang": [1.21, 1.33, 1.71], "largest_move_of_a_slab_atom_but_H_ang": 0.57, "bader_charge_e": 0.94, "atoms'_Hirshfeld_moments_muB": [0.0, 0.0, 0.2], "moment_of_the_cell_muB": 1.0, "highest_filled_and_lowest_empty_level_on_the_mesh_from_the_vacuum_eV": [-4.25, -4.07], "binding_within_the_cluster_lifted_off_and_frozen_eV": 2.77, "binding_of_that_frozen_cluster_to_the_slab_eV": 6.53, "distance_to_its_periodic_image_ang": 7.7, "atoms_from_its_middle_ang": ["In 2.01 -2.21 -0.21", "In 0.12 0.00 -0.09", "In -2.12 2.21 0.29"], "nearest_slab_atoms_ang": ["Si 1.86 -4.42 -1.67", "Si 0.68 2.00 -1.82", "Si -1.96 -0.62 -1.72", "Si -1.00 3.71 -1.70", "Si -3.68 1.07 -1.67", "Si 4.32 -1.67 -1.62", "Si 2.68 -2.65 -3.06", "Si -0.21 0.21 -3.09", "Si -2.77 2.81 -2.98"]}, "heaped": {"shape": "planar", "raised_atoms": 1, "distances_between_neighbours_ang": [2.91, 2.93, 3.31], "each_atom's_nearest_in_the_slab_ang": ["Si 2.66, Si 2.80", "Si 2.69, Si 2.80", "Si 5.18"], "heights_over_the_clean_slab's_highest_atom_but_H_ang": [1.51, 1.57, 3.95], "largest_move_of_a_slab_atom_but_H_ang": 0.57, "bader_charge_e": 0.71, "atoms'_Hirshfeld_moments_muB": [0.0, 0.0, 0.0], "moment_of_the_cell_muB": 1.0, "highest_filled_and_lowest_empty_level_on_the_mesh_from_the_vacuum_eV": [-4.18, -3.97], "binding_within_the_cluster_lifted_off_and_frozen_eV": 3.15, "binding_of_that_frozen_cluster_to_the_slab_eV": 4.53, "distance_to_its_periodic_image_ang": 8.6, "atoms_from_its_middle_ang": ["In 1.02 -1.29 -0.83", "In -1.08 1.26 -0.77", "In 0.06 0.03 1.60"], "nearest_slab_atoms_ang": ["Si 0.65 -3.27 -2.59", "Si -0.51 3.14 -2.61", "Si -3.11 0.52 -2.54", "Si 3.12 -0.56 -2.54", "Si 1.44 -1.50 -3.96", "Si -1.44 1.44 -3.97"]}}, "lone_adatom": {"binding_against_the_free_atom_eV": {"r²SCAN+rVV10": 2.76, "PBEsol": 2.89, "rev-vdW-DF2": 2.58}, "in_r²SCAN+rVV10": {"each_atom's_nearest_in_the_slab_ang": ["Si 2.72, Si 2.74, Si 3.05"], "heights_over_the_clean_slab's_highest_atom_but_H_ang": [1.41], "largest_move_of_a_slab_atom_but_H_ang": 0.42, "bader_charge_e": 0.44, "atoms'_Hirshfeld_moments_muB": [0.0], "moment_of_the_cell_muB": 1.0, "highest_filled_and_lowest_empty_level_on_the_mesh_from_the_vacuum_eV": [-4.73, -4.32]}}, "free_atom's_unpaired_electrons": {"r²SCAN+rVV10": 1.0, "PBEsol": 1.0, "rev-vdW-DF2": 1.0, "HSE06+D3(BJ)": 1.0}, "clean_slab_in_r²SCAN+rVV10": {"band_edges_from_the_vacuum_on_a_2x2_mesh_through_Gamma_eV": [-5.36, -4.98]}, "other_runs": "Those of the lone adatom, the clean slab and the other references are in this pair's record of two atoms, and each smaller cluster's in its own.", "notes_on_the_results": {"doubts": ["The program questioned the state or energy of the lone adatom in HSE06+D3(BJ) (dispersion_reference_change) and the clean slab in HSE06+D3(BJ) (dispersion_reference_change)."]}, "run_times": ["relaxations with a learned potential, and not DFT, 4 runs (75 atoms): 1 to 12 s each on one shared H100.", "search for a cluster's structures on the learned potential PET-MAD-S v1.6.0 (75 atoms): 347 s on 8 vCPUs (AMD EPYC).", "search for a cluster's structures on the learned potential PET-OMat-S v1.0.0 (75 atoms): 233 s on 8 vCPUs (AMD EPYC).", "r²SCAN+rVV10 points of a first look at a cluster, in the DFT code, 10 runs (75 atoms): 55 to 216 s each on 8 vCPUs (AMD EPYC, AMD EPYC 9755, Intel Xeon).", "r²SCAN+rVV10 points of a first look at a cluster (first steps chosen on PET-MAD-S v1.6.0, corrected to them), in the DFT code (75 atoms): 113 s on 8 vCPUs (AMD EPYC 9755).", "r²SCAN+rVV10 points of a first look at a cluster (first steps chosen on PET-OMat-S v1.0.0, corrected to them), in the DFT code (75 atoms): 107 s on 8 vCPUs (Intel Xeon).", "r²SCAN+rVV10 points that relax a cluster (first steps chosen on PET-OMat-S v1.0.0, corrected to them), in the DFT code (75 atoms): 43 s on 8 vCPUs (AMD EPYC).", "r²SCAN+rVV10 points that relax a cluster, in the DFT code (75 atoms): 34 s on 8 vCPUs (AMD EPYC).", "r²SCAN+rVV10 points that relax a cluster, with the search for lower states (first steps chosen on PET-OMat-S v1.0.0, corrected to them), in the DFT code (75 atoms): 655 s on 16 vCPUs (Intel Xeon).", "r²SCAN+rVV10 points that relax a cluster, with the search for lower states, in the DFT code, 3 runs (75 atoms): 150 to 218 s each on 16 vCPUs (AMD EPYC, Intel Xeon).", "PBEsol points that relax a cluster, with the search for lower states (first steps chosen on PET-OMat-S v1.0.0, corrected to them), in the DFT code (75 atoms): 81 s on 16 vCPUs (AMD EPYC).", "rev-vdW-DF2 points that relax a cluster, with the search for lower states (first steps chosen on PET-OMat-S v1.0.0, corrected to them), in the DFT code (75 atoms): 99 s on 16 vCPUs (AMD EPYC).", "r²SCAN+rVV10 single points of a cluster lifted off its slab, with the search for lower states, in the DFT code, 2 runs (3 atoms): 81 to 192 s each on 8 vCPUs (AMD EPYC).", "PBEsol points that relax a cluster, with the search for lower states, in the DFT code (75 atoms): 86 s on 16 vCPUs (Intel Xeon).", "rev-vdW-DF2 points that relax a cluster, with the search for lower states, in the DFT code (75 atoms): 163 s on 16 vCPUs (Intel Xeon)."]}